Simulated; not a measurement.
{"formula": "Mn4Pt15Al", "space_group": "P4/mmm", "property": "orbital make-up of the electronic states", "method": {"name": "r²SCAN, with Löwdin's projections of the states", "program": "our DFT code", "known_error": "In our tests on 61 crystals, our DFT code and VASP agreed within 0.05 eV on a centre and 1 point on a share nine times in ten, but another choice of orbitals often changes a share by 10 to 60% of itself, and typically moves a centre by 0.1 eV, or by 0.3 for an early metal's d and 0.7 for a metal's p."}, "notes": ["Our DFT code projects the states on free atoms' orbitals, made orthogonal by Löwdin's method, and our own script averages over energy, so counts and shares are approximate.", "A shell's centre is the mean energy of the middle 80% of its filled states, over all its element's atoms, and its marks are the means around their 10% and 90% points. Its count includes its share of the bonds, so a formally empty shell has one too.", "Energies are from the Fermi level, and states are counted down to −12 eV, or −17 for Al 3p. A shell may have gaps between its marks, so its centre is a mean and needn't be a level. Weight in a distant band can pull a mark far out, and the centre too.", "Densities of states are of both spins, and are converged to about 5%, except beside narrow peaks and in dips. Those at the Fermi level are averaged over about 0.1 eV, so beside a steep edge they take in its tail.", "The rest of the states lies in shells that aren't named, such as most elements' outer s, or in no orbital, as between the atoms. Most metals' empty p shells aren't projected on, so their neighbours' counts and shares take in part of that weight.", "These states are calculated without spin–orbit coupling, which would split Pt 5d.", "The remaining notes are on the crystal's structure and ground state.", "r²SCAN can give a metal moments that are too large, or that the real one lacks, and can choose the wrong order."], "values": {"filled_shells": {"Mn 3d": {"electrons_per_atom": 5.5, "centre_eV": -2.85, "lower_mark_eV": -5.2, "upper_mark_eV": -0.9}, "Pt 5d": {"electrons_per_atom": 9.0, "centre_eV": -3.51, "lower_mark_eV": -6.0, "upper_mark_eV": -1.0}, "Al 3p": {"electrons_per_atom": 2.1, "centre_eV": -5.06, "lower_mark_eV": -8.0, "upper_mark_eV": -1.6}}, "states_at_the_fermi_level_per_eV_per_atom": 0.74, "mean_states_per_eV_per_atom_in_ranges_from_the_fermi_level": {"−1.5 to 0 eV": 1.0, "−0.3 to 0 eV": 0.7, "0 to 0.3 eV": 0.68, "0 to 1.5 eV": 0.32}, "shares_at_the_fermi_level_percent": {"Pt 5d": 81, "Mn 3d": 6, "Al 3p": 1, "the rest": 12}, "states_at_the_fermi_level_per_eV_per_atom_of_its_element": {"Mn 3d": 0.21, "Pt 5d": 0.8, "Al 3p": 0.11}}, "structure": {"cell": {"a": 3.908, "c": 19.505}, "sites": [["Mn", "2g", 0, 0, 0.1994], ["Mn", "2g", 0, 0, 0.3998], ["Pt", "1c", 0.5, 0.5, 0], ["Pt", "2e", 0, 0.5, 0.5], ["Pt", "2h", 0.5, 0.5, 0.1989], ["Pt", "2h", 0.5, 0.5, 0.3999], ["Pt", "4i", 0, 0.5, 0.0985], ["Pt", "4i", 0, 0.5, 0.2996], ["Al", "1a", 0, 0, 0]], "relaxed_in": "r²SCAN", "starting_structure": "a guess, made by putting other elements into another crystal's structure, and relaxing or resizing it with learned potentials"}, "ground_state": {"method": "r²SCAN", "program": "our DFT code", "energy_above_hull_meV_per_atom": 5, "magnetic_order": "ferromagnetic"}, "notes_on_the_results": {"notes": ["Within 1.5 eV of the Fermi level the density of states, per eV and atom and averaged over about 0.1 eV, is highest (1.44) at −0.85 eV. Within 1.5 eV of the Fermi level it is lowest (0.13) at +1.15 eV."]}, "run_times": {"this_property": ["Our DFT code, r²SCAN single point with density of states (20 atoms, 243 k-points, 1,156-point k-mesh for the density of states, spin-polarised): 4.0 min on 16 vCPUs (Intel Xeon)."]}}